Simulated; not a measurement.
{"material": "Pnma SrZnO₂(100) on C2/c LuNbO₄(010)", "family": "junctions of semiconductors and insulators", "design": {"substrate": "LuNbO4", "film": "SrZnO2", "fit": 1}, "method": "One abrupt interface between two stoichiometric slabs in vacuum, at 0 K, with the film strained to the substrate. Indices are on the axes of each space group's standard setting. Each crystal was relaxed beforehand in r²SCAN+rVV10 in VASP. The learned potential PET-MAD ranked its faces and endings, and with D3 chose the arrangement, and but for magnetic metals and some other magnets set the film's thinning and inner displacements and each slab's far face, which DFT holds as they are. r²SCAN+rVV10 in our DFT code (PAW, 480 eV, dipole correction) relaxed up to 6 Å on each side of the interface, and the same atoms of each slab alone, for up to three pairs of endings. The values are those of the pair with the highest work of separation less the cost of its two cuts, which is the potential's less what the bare slabs gain in DFT. Band edges are those of the unstrained bulk crystals in HSE06, plus any spin–orbit shift from r²SCAN in VASP, lined up by the atoms' potentials in each slab's middle, and followed to the interface along any field there.", "check_against_measurements": {"summary": "The valence offsets were compared with published measurements on 103 pairs, whatever face was measured, and the conduction offsets on 40, many of them derived from measured gaps. They were 0.91 and 0.93 eV off (root mean square). Half of the valence offsets were within 0.38 eV, but 19 missed by over 1 eV, and the worst by 3.9 eV. Sorted afterwards, those with a face that is said to be made neutral by a partly filled plane, or with a warning of a field, did no better than predicting no change, and those with a gap of over 6 eV were about 1.2 eV off. The work and the dipole are unchecked. About a fifth of the library was added after this comparison: most of its magnets, ordered alloys and semimetals, every crystal of over 24 atoms, and those with Pr, Nd or a noble gas.", "properties": {"valence offset": {"bar": "missed, with a mean error in a change of 0.92 eV, against a bar of 0.35 and 1.76 for predicting no change", "least_change_taken_as_resolved": "0.95 eV"}, "conduction offset": {"bar": "missed, with a mean error in a change of 0.70 eV, against a bar of 0.35 and 1.42 for predicting no change", "least_change_taken_as_resolved": "0.95 eV"}}}, "known_limit": "Where our DFT code holds a lanthanide's 4f shell in the core, it uses pslibrary's PAW files with an added f projector. That projector was set by agreement with VASP, so a repeat in VASP isn't wholly independent.", "warnings": ["The 4f electrons of Lu are held in the core, as for a trivalent atom, by pslibrary's PAW files with an added f projector that was set by agreement with VASP.", "Nothing tests how far the two crystals would react in time, or whether this interface could be grown. Other faces, endings or oxygen contents can give very different values."], "caution": "Some of these results are doubtful; see the notes after them.", "substrate": {"formula": "LuNbO4", "space_group": "C2/c", "lattice_lengths_A": [6.954, 10.71, 5.019], "face": "(010)", "cells_in_the_ending": 1, "outer_planes_before_relaxing": "O₂, LuNb at 1.0 Å, O₂ at 1.9 Å, O₂ at 2.6 Å", "on_the_relaxed_bare_face": "each element's outermost atom lies at a depth of 0.0 Å for O, 1.0 Å for Lu and 1.0 Å for Nb", "hse06_gap_eV": 5.2, "r2scan_rvv10_gap_without_spin_orbit_coupling_eV": 4.1, "spin_orbit_coupling_included": true, "bare_ionisation_energy_eV": 8.66, "bare_electron_affinity_eV": 3.46}, "film": {"formula": "SrZnO2", "space_group": "Pnma", "lattice_lengths_A": [5.791, 3.333, 11.318], "face": "(100)", "cells_in_the_ending": 1, "outer_planes_before_relaxing": "Zn, SrO at 0.5 Å, O at 1.4 Å, O at 2.0 Å (the cut goes through a plane of SrZnO₂, and leaves it partly filled, with SrO)", "on_the_relaxed_bare_face": "each element's outermost atom lies at a depth of 0.0 Å for O, 0.1 Å for Zn and 0.6 Å for Sr", "note": "The lattice lengths are the unstrained crystal's, and the bare levels the strained film's.", "hse06_gap_eV": 3.86, "r2scan_rvv10_gap_without_spin_orbit_coupling_eV": 2.74, "spin_orbit_coupling_included": true, "bare_ionisation_energy_eV": 5.06, "bare_electron_affinity_eV": 1.21}, "fit": "2 cells of SrZnO₂(100) on 3 of LuNbO₄(010), with [010] along [100], in 77.6 Å² and 256 atoms; the film is strained by +4.7% and −1.8% in the plane and −0.8% along its normal", "values": {"valence_offset_eV": 1.28, "conduction_offset_eV": -0.07, "work_of_separation_J_per_m2": 1.14, "shortest_distance_across_A": 2.09, "interface_dipole_eV": -2.32, "alignment": "between types I and II, as the two conduction edges are nearly level"}, "standard_errors": {}, "definitions": {"valence_offset_eV": "The film's valence edge less the substrate's.", "conduction_offset_eV": "The film's conduction edge less the substrate's.", "work_of_separation_J_per_m2": "The energy to part the interface into two relaxed slabs, with the film still strained.", "shortest_distance_across_A": "The shortest distance between an atom of the substrate and one of the film.", "interface_dipole_eV": "How far joining raises the film's levels against the substrate's, from where a common vacuum level puts them."}, "search": ["the learned potential PET-MAD, with D3's dispersion, relaxed 32 placings of 2 pairs of endings, and has a work of separation of 1.18 J/m² for this one", "LuNbO₄ ends, before relaxing and in one cell of its face, in O₂, LuNb at 1.0 Å, O₂ at 1.9 Å, O₂ at 2.6 Å", "SrZnO₂ ends, before relaxing and in one cell of its face, in Zn, SrO at 0.5 Å, O at 1.4 Å, O at 2.0 Å (the cut goes through a plane of SrZnO₂, and leaves it partly filled, with SrO)"], "other_endings": ["in the same DFT with SrZnO₂ ending in SrO, Zn at 0.6 Å, O at 1.5 Å, O at 2.1 Å (the cut goes through a plane of SrZnO₂, and leaves it partly filled, with SrO), which ranks 0.10 J/m² behind: valence offset +0.99 eV, conduction offset −0.36 eV, dipole −2.82 eV and work of separation 1.13 J/m², with a bare ionisation energy of 4.85 eV for SrZnO₂ and O–Lu nearest across (its joined cell's furthest atom, of O, moved 2.19 Å; less sure, for a rearranged joined cell)"], "bonding": "shortest distance across 2.09 Å (Zn–O, the film's atom first); contacts within 1.17 times their covalent radii and 0.7 Å of both atoms' shortest: Zn–O 2.6 per nm² at 2.09–2.11 Å, O–Lu 2.6 per nm² at 2.15–2.25 Å, O–Nb 2.6 per nm² at 2.17–2.36 Å, Sr–O 5.2 per nm² at 2.55–2.60 Å", "structure": {"cell_A": [[-4.673, 5.151, 0.0], [-10.384, -5.151, 0.0], [0.0, 0.0, 56.0]], "symbols": "O O Lu Nb O O O O Nb Lu O O O O Lu Nb O O O O Nb Lu O O O O Lu Nb O O O O Nb Lu O O O O Lu Nb O O O O Nb Lu O O O O Lu Nb O O O O Nb Lu O O O O Lu Nb O O O O Nb Lu O O O O Lu Nb O O O O Nb Lu O O O O Lu Nb O O O O Nb Lu O O O O Lu Nb O O O O Nb Lu O O O O Lu Nb O O O O Nb Lu O O O O Lu Nb O O O O Nb Lu O O O O Lu Nb O O O O Nb Lu O O Zn O Sr O O Sr Zn O O Zn Sr O O Sr Zn O O Zn Sr O O Sr Zn O O Zn Sr O O Sr Zn O O Zn Sr O O Sr Zn O O Zn Sr O O Sr Zn O O Zn Sr O O Sr O Zn Zn O Sr O O Sr Zn O O Zn Sr O O Sr Zn O O Zn Sr O O Sr Zn O O Zn Sr O O Sr Zn O O Zn Sr O O Sr Zn O O Zn Sr O O Sr Zn O O Zn Sr O O Sr O Zn", "substrate_atoms": 144, "positions_from_the_learned_potential_A": [[-5.23, -1.09, 6.73], [-7.31, 1.11, 6.72], [-8.61, 2.58, 7.72], [-6.28, 0.01, 7.75], [-7.15, 3.91, 8.59], [-5.05, 1.25, 8.6], [-7.61, 1.31, 9.39], [-4.93, -1.31, 9.4], [-8.78, 0.0, 10.17], [-6.1, 2.58, 10.41], [-4.97, 0.86, 11.29], [-2.56, -0.86, 11.29], [-7.4, 1.71, 12.13], [-4.8, 3.44, 12.13], [-6.27, 0.0, 13.04], [-8.61, 2.58, 13.24], [-9.76, 1.28, 14.07], [-2.79, -1.28, 14.07], [-4.95, 3.87, 14.76], [-7.25, 1.28, 14.76], [-6.1, 2.58, 15.59], [-8.78, 0.0, 15.79], [-7.31, 3.44, 16.7], [-9.91, 1.71, 16.7], [-5.06, -0.87, 17.49], [-7.48, 0.87, 17.49], [-8.61, 2.58, 18.4], [-6.27, 0.0, 18.59], [-7.07, 3.86, 19.43], [-5.13, 1.29, 19.43], [-7.64, 1.29, 20.11], [-4.91, -1.29, 20.11], [-8.78, 0.0, 20.95], [-6.1, 2.58, 21.14], [-4.98, 0.87, 22.05], [-2.55, -0.87, 22.05], [-7.43, 1.71, 22.79], [-4.79, 3.43, 22.87], [-1.26, -0.02, 23.77], [-8.58, 2.57, 23.96], [-9.8, 1.31, 24.8], [-2.78, -1.29, 24.82], [-4.87, 3.79, 25.47], [-7.27, 1.34, 25.33], [-6.11, 2.5, 26.47], [-8.65, 0.14, 26.46], [-6.68, 3.98, 27.43], [-10.13, 1.51, 27.46], [-4.89, 4.06, 6.73], [-2.29, 1.11, 6.72], [-3.59, 2.58, 7.72], [-1.26, 0.01, 7.75], [-12.51, -1.24, 8.59], [-10.42, -3.9, 8.6], [-2.59, 1.31, 9.39], [-4.59, 3.85, 9.4], [-3.76, 0.0, 10.17], [-11.46, -2.57, 10.41], [-10.34, -4.29, 11.29], [-12.59, -0.86, 11.29], [-2.38, 1.71, 12.13], [-10.17, -1.71, 12.13], [-1.25, 0.0, 13.04], [-3.59, 2.58, 13.24], [-4.74, 1.28, 14.07], [-12.83, -1.28, 14.07], [-10.32, -1.28, 14.76], [-2.23, 1.28, 14.76], [-11.47, -2.58, 15.59], [-3.76, -0.0, 15.79], [-12.68, -1.71, 16.7], [-4.89, 1.71, 16.7], [-4.72, 4.28, 17.49], [-2.47, 0.87, 17.49], [-3.59, 2.58, 18.4], [-1.25, -0.0, 18.59], [-12.44, -1.29, 19.43], [-10.49, -3.86, 19.43], [-2.62, 1.29, 20.11], [-4.57, 3.86, 20.11], [-3.76, 0.0, 20.95], [-11.47, -2.58, 21.14], [-10.34, -4.28, 22.05], [-12.59, -0.87, 22.05], [-2.38, 1.71, 22.93], [-10.17, -1.7, 22.93], [-11.29, 0.01, 23.76], [-3.61, 2.57, 24.03], [-4.75, 1.25, 24.82], [-12.74, -1.3, 24.83], [-10.21, -1.34, 25.69], [-2.27, 1.34, 25.6], [-11.46, -2.58, 26.43], [-3.76, -0.05, 26.51], [-12.58, -1.56, 27.52], [-4.69, 1.82, 27.43], [-10.25, -1.09, 6.73], [-12.33, 1.11, 6.72], [-8.96, -2.57, 7.72], [-11.29, 0.01, 7.75], [-7.49, -1.24, 8.59], [-10.07, 1.25, 8.6], [-7.96, -3.84, 9.39], [-9.95, -1.31, 9.4], [-13.8, 0.0, 10.17], [-6.45, -2.57, 10.41], [-9.99, 0.86, 11.29], [-7.57, -0.86, 11.29], [-7.74, -3.44, 12.13], [-5.15, -1.71, 12.13], [-11.29, 0.0, 13.04], [-8.96, -2.58, 13.24], [-10.1, -3.87, 14.07], [-7.81, -1.28, 14.07], [-5.3, -1.28, 14.76], [-12.27, 1.28, 14.76], [-6.45, -2.58, 15.59], [-13.8, 0.0, 15.79], [-7.66, -1.71, 16.7], [-10.25, -3.44, 16.7], [-10.08, -0.87, 17.49], [-12.5, 0.87, 17.49], [-8.96, -2.58, 18.4], [-11.29, 0.0, 18.59], [-7.42, -1.29, 19.43], [-10.15, 1.29, 19.43], [-7.98, -3.86, 20.11], [-9.93, -1.29, 20.11], [-13.8, 0.0, 20.95], [-6.45, -2.58, 21.14], [-9.99, 0.87, 22.05], [-7.57, -0.87, 22.05], [-7.76, -3.44, 22.92], [-5.14, -1.71, 22.88], [-6.26, 0.02, 23.73], [-8.96, -2.57, 24.02], [-10.14, -3.86, 24.82], [-7.76, -1.29, 24.81], [-5.25, -1.32, 25.54], [-12.36, 1.32, 25.59], [-6.46, -2.56, 26.33], [-13.84, -0.05, 26.37], [-7.46, -1.49, 27.46], [-10.53, -3.78, 27.52], [-2.8, 0.92, 49.22], [-4.7, 1.54, 49.28], [-4.9, -1.05, 48.64], [-1.85, 1.83, 47.94], [-6.98, -0.59, 47.57], [-3.84, 2.37, 46.55], [-11.15, -2.32, 46.73], [-4.1, -0.33, 46.36], [-11.62, -0.36, 46.31], [-5.99, 0.3, 46.07], [-6.76, -2.81, 46.06], [-1.77, 1.93, 45.15], [-6.88, -0.57, 44.62], [-12.33, -1.01, 43.83], [-2.71, 1.04, 43.72], [-7.44, -3.48, 43.51], [-4.58, 1.67, 43.42], [-7.9, -1.54, 43.21], [-4.81, -1.0, 43.14], [-12.06, -3.13, 42.31], [-6.99, -0.65, 41.75], [-3.85, 2.37, 40.92], [-11.14, -2.24, 40.85], [-4.08, -0.3, 40.63], [-11.61, -0.3, 40.55], [-5.95, 0.33, 40.34], [-6.71, -2.78, 40.27], [-1.8, 1.92, 39.44], [-6.87, -0.55, 38.87], [-12.34, -1.0, 38.04], [-2.71, 1.04, 37.97], [-7.44, -3.48, 37.76], [-4.58, 1.67, 37.68], [-7.9, -1.54, 37.47], [-4.81, -1.0, 37.39], [-12.06, -3.13, 36.57], [-6.99, -0.65, 36.0], [-3.85, 2.37, 35.17], [-11.14, -2.24, 35.1], [-4.08, -0.3, 34.89], [-11.61, -0.3, 34.8], [-5.95, 0.31, 34.62], [-6.71, -2.77, 34.47], [-1.8, 1.93, 33.69], [-6.87, -0.57, 33.19], [-12.29, -0.95, 32.26], [-2.67, 1.11, 32.17], [-7.41, -3.43, 32.02], [-4.54, 1.75, 31.82], [-7.88, -1.46, 31.63], [-4.79, -1.0, 31.68], [-12.03, -3.11, 30.74], [-6.81, -0.4, 30.47], [-3.56, 2.61, 29.52], [-4.51, -0.74, 28.41], [-6.37, -0.18, 28.7], [-5.14, 3.5, 49.22], [-2.37, -1.03, 49.28], [-7.24, 1.52, 48.64], [-4.18, 4.4, 47.94], [-9.31, 1.99, 47.57], [-1.5, -0.21, 46.55], [-13.49, 0.26, 46.73], [-6.44, 2.25, 46.36], [-9.29, -2.94, 46.31], [-8.32, 2.87, 46.07], [-9.09, -0.24, 46.06], [-4.11, 4.5, 45.15], [-9.22, 2.0, 44.62], [-9.99, -3.59, 43.83], [-5.05, 3.61, 43.72], [-9.78, -0.9, 43.51], [-2.25, -0.91, 43.42], [-10.24, 1.04, 43.21], [-7.15, 1.58, 43.14], [-14.39, -0.56, 42.31], [-9.33, 1.92, 41.75], [-1.52, -0.2, 40.92], [-13.48, 0.33, 40.85], [-6.42, 2.27, 40.63], [-9.27, -2.88, 40.55], [-8.29, 2.91, 40.34], [-9.04, -0.2, 40.27], [-4.14, 4.5, 39.44], [-9.2, 2.02, 38.87], [-10.01, -3.58, 38.04], [-5.05, 3.61, 37.97], [-9.78, -0.9, 37.76], [-2.25, -0.91, 37.68], [-10.24, 1.04, 37.47], [-7.15, 1.58, 37.39], [-14.39, -0.56, 36.57], [-9.33, 1.92, 36.0], [-1.52, -0.2, 35.17], [-13.48, 0.33, 35.1], [-6.42, 2.27, 34.89], [-9.27, -2.88, 34.8], [-8.3, 2.9, 34.62], [-9.06, -0.2, 34.48], [-4.13, 4.52, 33.66], [-9.22, 2.02, 33.19], [-9.96, -3.52, 32.26], [-5.0, 3.7, 32.14], [-9.76, -0.86, 32.05], [-2.2, -0.83, 31.82], [-10.2, 1.1, 31.63], [-7.12, 1.58, 31.82], [-14.38, -0.54, 30.66], [-9.06, 2.09, 30.47], [-1.26, 0.07, 29.5], [-7.34, 1.37, 27.83], [-8.78, 2.5, 28.7]], "relaxed_positions_A": [[-5.23, -1.09, 6.73], [-7.31, 1.11, 6.72], [-8.61, 2.58, 7.72], [-6.28, 0.01, 7.75], [-7.15, 3.91, 8.59], [-5.05, 1.25, 8.6], [-7.61, 1.31, 9.39], [-4.93, -1.31, 9.4], [-8.78, 0.0, 10.17], [-6.1, 2.58, 10.41], [-4.97, 0.86, 11.29], [-2.56, -0.86, 11.29], [-7.4, 1.71, 12.13], [-4.8, 3.44, 12.13], [-6.27, 0.0, 13.04], [-8.61, 2.58, 13.24], [-9.76, 1.28, 14.07], [-2.79, -1.28, 14.07], [-4.95, 3.87, 14.76], [-7.25, 1.28, 14.76], [-6.1, 2.58, 15.59], [-8.78, 0.0, 15.79], [-7.31, 3.44, 16.7], [-9.91, 1.71, 16.7], [-5.06, -0.87, 17.49], [-7.48, 0.87, 17.49], [-8.61, 2.58, 18.4], [-6.27, 0.0, 18.59], [-7.07, 3.86, 19.43], [-5.13, 1.29, 19.43], [-7.64, 1.29, 20.11], [-4.91, -1.29, 20.11], [-8.78, 0.0, 20.95], [-6.1, 2.58, 21.14], [-4.98, 0.87, 22.05], [-2.55, -0.87, 22.05], [-7.41, 1.7, 22.76], [-4.82, 3.43, 22.89], [-1.28, -0.02, 23.78], [-8.6, 2.58, 23.88], [-9.74, 1.27, 24.73], [-2.81, -1.28, 24.78], [-4.89, 3.76, 25.55], [-7.22, 1.35, 25.32], [-6.14, 2.47, 26.51], [-8.69, 0.12, 26.35], [-6.83, 3.94, 27.48], [-10.24, 1.32, 27.38], [-4.89, 4.06, 6.73], [-2.29, 1.11, 6.72], [-3.59, 2.58, 7.72], [-1.26, 0.01, 7.75], [-12.51, -1.24, 8.59], [-10.42, -3.9, 8.6], [-2.59, 1.31, 9.39], [-4.59, 3.85, 9.4], [-3.76, 0.0, 10.17], [-11.46, -2.57, 10.41], [-10.34, -4.29, 11.29], [-12.59, -0.86, 11.29], [-2.38, 1.71, 12.13], [-10.17, -1.71, 12.13], [-1.25, 0.0, 13.04], [-3.59, 2.58, 13.24], [-4.74, 1.28, 14.07], [-12.83, -1.28, 14.07], [-10.32, -1.28, 14.76], [-2.23, 1.28, 14.76], [-11.47, -2.58, 15.59], [-3.76, 0.0, 15.79], [-12.68, -1.71, 16.7], [-4.89, 1.71, 16.7], [-4.72, 4.28, 17.49], [-2.47, 0.87, 17.49], [-3.59, 2.58, 18.4], [-1.25, 0.0, 18.59], [-12.44, -1.29, 19.43], [-10.49, -3.86, 19.43], [-2.62, 1.29, 20.11], [-4.57, 3.86, 20.11], [-3.76, 0.0, 20.95], [-11.47, -2.58, 21.14], [-10.34, -4.28, 22.05], [-12.59, -0.87, 22.05], [-2.38, 1.71, 22.91], [-10.18, -1.71, 22.9], [-11.28, 0.01, 23.76], [-3.63, 2.55, 24.02], [-4.73, 1.21, 24.79], [-12.78, -1.28, 24.78], [-10.26, -1.34, 25.61], [-2.29, 1.31, 25.57], [-11.47, -2.6, 26.37], [-3.86, -0.13, 26.39], [-12.61, -1.58, 27.46], [-4.75, 1.68, 27.48], [-10.25, -1.09, 6.73], [-12.33, 1.11, 6.72], [-8.96, -2.57, 7.72], [-11.29, 0.01, 7.75], [-7.49, -1.24, 8.59], [-10.07, 1.25, 8.6], [-7.96, -3.84, 9.39], [-9.95, -1.31, 9.4], [-13.8, 0.0, 10.17], [-6.45, -2.57, 10.41], [-9.99, 0.86, 11.29], [-7.57, -0.86, 11.29], [-7.74, -3.44, 12.13], [-5.15, -1.71, 12.13], [-11.29, 0.0, 13.04], [-8.96, -2.58, 13.24], [-10.1, -3.87, 14.07], [-7.81, -1.28, 14.07], [-5.3, -1.28, 14.76], [-12.27, 1.28, 14.76], [-6.45, -2.58, 15.59], [-13.8, 0.0, 15.79], [-7.66, -1.71, 16.7], [-10.25, -3.44, 16.7], [-10.08, -0.87, 17.49], [-12.5, 0.87, 17.49], [-8.96, -2.58, 18.4], [-11.29, 0.0, 18.59], [-7.42, -1.29, 19.43], [-10.15, 1.29, 19.43], [-7.98, -3.86, 20.11], [-9.93, -1.29, 20.11], [-13.8, 0.0, 20.95], [-6.45, -2.58, 21.14], [-9.99, 0.87, 22.05], [-7.57, -0.87, 22.05], [-7.74, -3.44, 22.88], [-5.13, -1.7, 22.76], [-6.27, 0.01, 23.69], [-8.94, -2.56, 23.99], [-10.14, -3.88, 24.79], [-7.82, -1.23, 24.74], [-5.32, -1.34, 25.31], [-12.32, 1.37, 25.54], [-6.42, -2.49, 26.4], [-13.8, -0.01, 26.3], [-7.68, -1.56, 27.39], [-10.52, -3.8, 27.46], [-2.76, 0.97, 49.21], [-4.66, 1.59, 49.26], [-4.85, -1.01, 48.63], [-1.8, 1.87, 47.93], [-6.93, -0.55, 47.56], [-3.79, 2.41, 46.54], [-11.11, -2.27, 46.71], [-4.06, -0.28, 46.35], [-11.58, -0.32, 46.3], [-5.94, 0.34, 46.06], [-6.71, -2.77, 46.05], [-1.73, 1.97, 45.14], [-6.84, -0.53, 44.61], [-12.28, -0.97, 43.81], [-2.67, 1.08, 43.71], [-7.39, -3.44, 43.5], [-4.54, 1.71, 43.41], [-7.86, -1.49, 43.2], [-4.77, -0.95, 43.13], [-12.01, -3.09, 42.3], [-6.94, -0.61, 41.73], [-3.81, 2.42, 40.9], [-11.1, -2.2, 40.83], [-4.04, -0.26, 40.62], [-11.57, -0.26, 40.54], [-5.91, 0.37, 40.33], [-6.66, -2.74, 40.25], [-1.75, 1.97, 39.43], [-6.82, -0.51, 38.86], [-12.3, -0.96, 38.03], [-2.67, 1.08, 37.96], [-7.39, -3.44, 37.75], [-4.54, 1.71, 37.66], [-7.86, -1.49, 37.45], [-4.77, -0.95, 37.38], [-12.01, -3.09, 36.55], [-6.94, -0.61, 35.98], [-3.81, 2.42, 35.16], [-11.1, -2.2, 35.08], [-4.04, -0.26, 34.87], [-11.57, -0.26, 34.79], [-5.91, 0.37, 34.62], [-6.68, -2.73, 34.49], [-1.75, 1.98, 33.66], [-6.83, -0.51, 33.18], [-12.23, -0.89, 32.26], [-2.61, 1.17, 32.13], [-7.36, -3.38, 32.04], [-4.49, 1.8, 31.76], [-7.81, -1.42, 31.63], [-4.73, -0.94, 31.79], [-11.97, -3.06, 30.71], [-6.7, -0.37, 30.47], [-3.49, 2.69, 29.48], [-5.03, -1.22, 27.82], [-6.55, -0.29, 28.65], [-5.09, 3.54, 49.21], [-2.32, -0.99, 49.26], [-7.19, 1.57, 48.63], [-4.14, 4.45, 47.93], [-9.27, 2.03, 47.56], [-1.45, -0.16, 46.54], [-13.44, 0.3, 46.71], [-6.39, 2.29, 46.35], [-9.24, -2.89, 46.3], [-8.28, 2.92, 46.06], [-9.05, -0.19, 46.05], [-4.06, 4.55, 45.14], [-9.18, 2.05, 44.61], [-9.94, -3.54, 43.81], [-5.0, 3.66, 43.71], [-9.73, -0.86, 43.5], [-2.2, -0.86, 43.41], [-10.2, 1.08, 43.2], [-7.11, 1.62, 43.13], [-14.35, -0.51, 42.3], [-9.28, 1.97, 41.73], [-1.47, -0.16, 40.9], [-13.43, 0.37, 40.83], [-6.37, 2.32, 40.62], [-9.23, -2.83, 40.54], [-8.24, 2.95, 40.33], [-9.0, -0.16, 40.25], [-4.09, 4.54, 39.43], [-9.16, 2.07, 38.86], [-9.96, -3.53, 38.03], [-5.0, 3.66, 37.96], [-9.73, -0.86, 37.75], [-2.2, -0.86, 37.66], [-10.2, 1.08, 37.45], [-7.11, 1.62, 37.38], [-14.35, -0.51, 36.55], [-9.28, 1.97, 35.98], [-1.47, -0.16, 35.16], [-13.43, 0.37, 35.08], [-6.37, 2.32, 34.87], [-9.23, -2.83, 34.79], [-8.25, 2.94, 34.62], [-9.01, -0.16, 34.49], [-4.08, 4.57, 33.64], [-9.17, 2.07, 33.18], [-9.9, -3.46, 32.26], [-4.94, 3.75, 32.11], [-9.7, -0.81, 32.04], [-2.15, -0.78, 31.76], [-10.15, 1.16, 31.63], [-7.07, 1.64, 31.8], [-14.31, -0.48, 30.66], [-9.03, 2.19, 30.47], [-1.16, 0.14, 29.47], [-7.42, 1.3, 27.79], [-8.91, 2.32, 28.65]], "largest_force_eV_per_A": 0.067}, "notes_on_the_results": {"warnings": ["SrZnO₂'s bare levels, and so the dipole, are those of its partly filled plane, and may be far from a real surface's. So may the line-up, where the crystals hardly bond.", "The joined cell has rearranged, moving an atom of O in SrZnO₂ by 2.0 Å, and another search could end elsewhere."]}, "run_times": ["structure search with the learned potential PET-MAD and D3 (256 atoms): 570 s on 16 vCPUs (AMD EPYC).", "r²SCAN+rVV10 potentials and edges of a bulk crystal in our DFT code (12 atoms): 8 s on 16 vCPUs (AMD EPYC).", "HSE06 band edges of a bulk crystal in our DFT code (12 atoms): 42 s on 16 vCPUs (AMD EPYC).", "r²SCAN+rVV10 potentials and edges of a bulk crystal in our DFT code (16 atoms): 10 s on 16 vCPUs (Intel Xeon).", "HSE06 band edges of a bulk crystal in our DFT code (16 atoms): 8 s on 16 vCPUs (AMD EPYC).", "r²SCAN+rVV10 relaxation of a slab in our DFT code, 7 runs (144 to 256 atoms): 1,043 to 10,024 s each on 16 vCPUs (AMD EPYC, Intel Xeon).", "r²SCAN+rVV10 single point of a slab in our DFT code, 3 runs (144 to 256 atoms): 319 to 3,200 s each on 16 vCPUs (AMD EPYC, Intel Xeon).", "r²SCAN+rVV10 relaxation of a slab in our DFT code, 2 runs (112 atoms): 137 to 142 s each on 16 vCPUs (AMD EPYC).", "r²SCAN+rVV10 single point of a slab in our DFT code, 2 runs (112 atoms): 59 to 108 s each on 16 vCPUs (AMD EPYC, Intel Xeon)."]}